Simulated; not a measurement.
{"formula": "Fr3Sb2Cl9", "space_group": "P-3m1", "property": "effective masses", "method": {"name": "r²SCAN+rVV10 without spin–orbit coupling or phonons, as the bare bands' conductivity masses, averaged over each edge's carriers at 300 K", "program": "The DFT code and BoltzTraP2 26.3.1", "known_error": "In our tests against HSE06 with spin–orbit coupling, r²SCAN's mean masses were 8% off for the electrons of 12 semiconductors and 13% off for the holes of nine, which were mostly too light."}, "notes": ["A carrier's mass is the harmonic mean over directions.", "The distance to the next band is the least at one k-point, among the states within 0.1 eV of the edge.", "Spin–orbit coupling on its heavy atoms can change the masses markedly.", "Coordinates of k are in the reciprocal axes of the conventional cell.", "The remaining notes are on the crystal's structure and ground state.", "Nearly all the compounds of Fr from which the hull is built are copies of like elements' compounds, so a missing competing phase is likelier than usual.", "The gap of a halide in r²SCAN+rVV10 is typically 25 to 35% too narrow, by our tests.", "With spin–orbit coupling a gap in r²SCAN+rVV10 is usually too narrow, so it needn't be nearer the real one than the gap without."], "values": {"electron_mass_mₑ": 0.88, "electron_masses_by_direction_mₑ": {"in the ab plane": 1.0, "along c": 0.67}, "electron_density_of_states_mass_mₑ": 2.7, "effective_density_of_conduction_states_at_300_K_per_cm3": 1.1e+20, "conduction_bottom_at": "near k = (0, 0.17, 0.42)", "distance_to_the_next_conduction_band_eV": 0.0, "hole_mass_mₑ": 0.92, "hole_masses_by_direction_mₑ": {"in the ab plane": 1.4, "along c": 0.56}, "hole_density_of_states_mass_mₑ": 1.0, "effective_density_of_valence_states_at_300_K_per_cm3": 2.6e+19, "valence_top_at": "Γ", "distance_to_the_next_valence_band_eV": 1.9}, "structure": {"cell": {"a": 7.572, "c": 9.296}, "sites": [["Fr", "1a", 0, 0, 0], ["Fr", "2d", "1/3", "2/3", 0.3303], ["Sb", "2d", "1/3", "2/3", 0.8114], ["Cl", "3e", 0.5, 0, 0], ["Cl", "6i", 0.1732, 0.8268, 0.6636]], "relaxed_in": "r²SCAN+rVV10", "starting_structure": "a guess, made by putting other elements into another crystal's structure, with its cell estimated from like compounds, by learned potentials and a fit to DFT's volumes"}, "ground_state": {"method": "r²SCAN+rVV10", "program": "dft", "energy_above_hull_meV_per_atom": 0, "magnetic_order": "none"}, "run_times": {"this_property": ["r²SCAN+rVV10 single point with band energies, 6 runs (14 atoms, 18 k-points): from 16 s (bands at 24 k-points) to 88 s (bands at 320 k-points) on 16 vCPUs, summing to 4.5 min.", "r²SCAN+rVV10 single point with band energies (14 atoms, 18 k-points, bands at 1 k-point): 45 s on 4 vCPUs (Intel Xeon).", "BoltzTraP2, band interpolation and Boltzmann transport (14 atoms, 4 bands, 471 irreducible k-points): 8 s on 4 vCPUs (Intel Xeon).", "Together these used 76 vCPU-minutes."]}}